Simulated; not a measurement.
{"subject": "Diffusion of C along the Σ11 (113)[1-10] symmetric tilt boundary of Cu (fcc)", "series": ["Solutes and the host's own atoms diffusing along the Σ11 (113)[1-10] symmetric tilt boundary of Cu (fcc), in which the moving element changes", "Diffusion of C along grain boundaries of Cu (fcc), in which the boundary changes", "Diffusion of C along the Σ11 (113)[1-10] symmetric tilt boundary of metals, in which the host changes"], "method": "Plane-wave PAW r²SCAN, at a cutoff of 450 eV, with no spin–orbit coupling, zero-point energy, tunnelling or entropy. The periodic cell has 176 sites and one defect, 9.8 Å from its images. Its size is fixed, as are the atoms at its second boundary, 12.0 Å away. The perfect crystal's cell has 108 sites, and meshes that are about as dense. A learned potential proposed the defect's forms and the hops between them, some of several atoms at once, within about 4.5 Å of the boundary. An optimiser of ours then relaxed on r²SCAN's forces the forms that might be lowest, and the forms and saddles of the lowest routes, aiming at 0.03 eV/Å, on 4 k-points and with a Gaussian smearing of 0.25 eV. Those runs had no spin. Hops in which atoms pass from site to site in a ring round the cell were left out. Each relaxed hop was traced from end to end, in steps that move no atom by more than about 1 Å, so a short one may have no points but its ends and its top. No frequencies were calculated. Each energy is a single point on 30 k-points, with a search for lower electronic states, extrapolated from a smearing of 0.15 eV. There the program solves a few k-points and interpolates to the rest, and the search's trials take a coarser mesh. The other methods are such single points on r²SCAN's deciding structures, on 30 k-points, scaled to their own volume of Cu: PBEsol (390 eV, lengths × 0.9964) and RPBE (390 eV, lengths × 1.0269). Lengths, charges and moments are r²SCAN's. A route is a chain of hops that carries C on without end, at least partly along the named direction, and its migration barrier is its highest point over that defect's lowest form. Each activation energy counts from the lowest state in its own cell, so where the boundary binds the mover it can have a higher one than the crystal and still carry more. An activation energy adds the cost of forming that defect from the lowest state of C in the same cell, with the host's atoms taken from or given to the perfect crystal. C was made to travel only as an interstitial.", "known_errors": "In random cases without a gap, a second search, twice as hard and on another potential, changed the easiest direction's value by 0.03 eV on average (2% of the mean value), and by over 0.1 eV in 4 of 32, and the other direction's by 0.02 eV on average (1% of the mean value), and by over 0.1 eV in 3 of 32. In tests, mostly of metals' grain boundaries, a new search in a cell of about twice the area changed the easiest direction's value by 0.15 eV on average (8% of the mean value), and by over 0.1 eV in 7 of 12, and the other direction's by 0.13 eV on average (6% of the mean value), and by over 0.1 eV in 3 of 11. One ordered boundary or interface at 0 K isn't a real one, which is more disordered and has many routes.", "lab_check": "This sort missed its lab check, of activation energies in metals. Differences between guests in one metal were off by 0.41 eV, or 148% of their measured size. Differences between metals' self-diffusion were off by 0.50 eV, or 54% of their measured size. Most guests' measurements are of the triple product, which includes segregation, and were compared with the route's top over the guest in the perfect crystal. The median of three of our higher-energy boundaries stood for a polycrystal. Each was taken in its easiest direction, though a real polycrystal needs the harder ones too.", "clean_boundary": {"method": "r²SCAN", "crystal": "fcc", "sigma": 11, "disorientation_deg": 50.48, "energy_J_m2": 0.348, "excess_volume_A": 0.14, "work_of_separation_J_m2": 3.36, "roomiest_hole_radius_A": 1.92, "roomiest_hole_radius_in_the_bulk_A": 1.79, "repeat_in_coincidence_cells": 1, "found_by": "A search of 2,376 trials on interatomic potentials, ranked by the learned PET-MAD, varied the grains' slide, the boundary's number of atoms and its repeat, at the crystal's composition. r²SCAN relaxed the lowest candidates, and this is the lowest of those that ended soundly, or the simplest that ties with it."}, "in_the_perfect_crystal": [{"defect": "C on a site", "searched": {"PET-MAD": {"starts": 5, "forms": 1}, "r²SCAN": {"forms": 1}}, "forms": [{"form": "A", "C": {"neighbours_A": {"Cu": [1.89, 1.89, 1.89, 1.89, 2.04]}, "next_atom_beyond_those_A": 2.96, "Voronoi_volume_A3": 9.7, "from_the_nearest_Cu_site_A": 1.55, "Bader_charge_e": -0.89}, "over_the_lowest_form_eV": {"r²SCAN": 0.0}}], "lowest_form_over_the_lowest_state_of_C_here_eV": {"r²SCAN": 1.0, "PBEsol": 1.09, "RPBE": 0.93}}, {"defect": "C as an interstitial", "searched": {"PET-MAD": {"starts": 19, "forms": 1, "paths": 3}, "r²SCAN": {"forms": 1, "paths": 1}}, "forms": [{"form": "A", "C": {"neighbours_A": {"Cu": [1.9, 1.91, 1.91, 1.91, 1.91, 1.91]}, "next_atom_beyond_those_A": 3.13, "Voronoi_volume_A3": 6.9, "Bader_charge_e": -1.01}, "over_the_lowest_form_eV": {"r²SCAN": 0.0}}], "lowest_form_over_the_lowest_state_of_C_here_eV": {"r²SCAN": 0.0, "PBEsol": 0.0, "RPBE": 0.0}, "main_hops": [{"hop": 1, "between_forms": ["A", "A"], "atoms_that_move_A": [["C", 2.53]], "C_at_the_top": {"neighbours_A": {"Cu": [1.78, 1.78, 2.07, 2.07, 2.08, 2.08]}, "next_atom_beyond_those_A": 2.88, "Voronoi_volume_A3": 7.6, "Bader_charge_e": -0.94}, "top_over_its_two_ends_eV": {"r²SCAN": [1.16, 1.16]}, "top_over_the_lowest_form_eV": {"r²SCAN": 1.16}}], "lowest_route_in_any_direction": {"hops_in_a_repeat": 1, "repeat_A": 2.53, "highest_hop": 1, "migration_barrier_eV": {"r²SCAN": 1.16, "PBEsol": 1.2, "RPBE": 1.06}}}], "at_the_boundary": [{"defect": "C on a site", "searched": {"PET-MAD": {"starts": 21, "forms": 7}, "r²SCAN": {"forms": 2}}, "forms": [{"form": "A", "C": {"height_A": 0.14, "neighbours_A": {"Cu": [1.95, 1.96, 1.97, 1.97, 2.03, 2.17]}, "next_atom_beyond_those_A": 2.55, "Voronoi_volume_A3": 9.0, "from_the_nearest_Cu_site_A": 1.86, "Bader_charge_e": -0.97}, "over_the_lowest_form_eV": {"r²SCAN": 0.0}}, {"form": "B", "C": {"height_A": 0.0, "neighbours_A": {"Cu": [1.98, 1.98, 1.98, 1.98, 1.99, 1.99, 2.46, 2.46]}, "next_atom_beyond_those_A": 3.55, "Voronoi_volume_A3": 7.6, "from_the_nearest_Cu_site_A": 1.91, "Bader_charge_e": -1.03}, "over_the_lowest_form_eV": {"r²SCAN": 0.05}}], "lowest_form_over_the_lowest_state_of_C_here_eV": {"r²SCAN": 0.96, "PBEsol": 1.06, "RPBE": 0.83}}, {"defect": "C as an interstitial", "searched": {"PET-MAD": {"starts": 55, "forms": 6, "paths": 78}, "r²SCAN": {"forms": 3, "paths": 3, "further_tops_looked_at": 9}}, "forms": [{"form": "A", "C": {"height_A": 0.0, "neighbours_A": {"Cu": [1.98, 1.98, 1.99, 2.0, 2.0, 2.0]}, "next_atom_beyond_those_A": 2.44, "Voronoi_volume_A3": 7.5, "Bader_charge_e": -1.03}, "over_the_lowest_form_eV": {"r²SCAN": 0.0}}, {"form": "B", "C": {"height_A": 1.59, "neighbours_A": {"Cu": [1.9, 1.9, 1.91, 1.91, 1.91, 1.95]}, "next_atom_beyond_those_A": 3.13, "Voronoi_volume_A3": 7.0, "Bader_charge_e": -1.0}, "over_the_lowest_form_eV": {"r²SCAN": 0.58}}], "lowest_form_over_the_lowest_state_of_C_here_eV": {"r²SCAN": 0.0, "PBEsol": 0.0, "RPBE": 0.0}, "main_hops": [{"hop": 1, "between_forms": ["A", "B"], "atoms_that_move_A": [["C", 2.56]], "C_at_the_top": {"height_A": 0.26, "neighbours_A": {"Cu": [1.83, 1.85, 1.94, 2.03, 2.15]}, "next_atom_beyond_those_A": 2.4, "Voronoi_volume_A3": 8.1, "Bader_charge_e": -0.95}, "top_over_its_two_ends_eV": {"r²SCAN": [1.23, 0.65]}, "top_over_the_lowest_form_eV": {"r²SCAN": 1.23}}, {"hop": 2, "between_forms": ["B", "B"], "atoms_that_move_A": [["C", 2.49]], "C_at_the_top": {"height_A": 0.43, "neighbours_A": {"Cu": [1.83, 1.85, 1.86, 1.94, 1.96]}, "next_atom_beyond_those_A": 2.87, "Voronoi_volume_A3": 8.1, "Bader_charge_e": -0.89}, "top_over_its_two_ends_eV": {"r²SCAN": [0.76, 0.76]}, "top_over_the_lowest_form_eV": {"r²SCAN": 1.34}}, {"hop": 3, "between_forms": ["A", "B"], "atoms_that_move_A": [["C", 2.99]], "C_at_the_top": {"height_A": 0.99, "neighbours_A": {"Cu": [1.81, 1.81, 1.98, 2.0, 2.12, 2.25]}, "next_atom_beyond_those_A": 2.69, "Voronoi_volume_A3": 8.0, "Bader_charge_e": -0.94}, "top_over_its_two_ends_eV": {"r²SCAN": [1.42, 0.84]}, "top_over_the_lowest_form_eV": {"r²SCAN": 1.42}}], "lowest_route_along_[1-10]": {"hops_in_a_repeat": 1, "repeat_A": {"[1-10]": 2.53, "[33-2]": 0.0}, "highest_hop": 2, "migration_barrier_eV": {"r²SCAN": 1.34, "PBEsol": 1.43, "RPBE": 1.11}}, "lowest_route_along_[33-2]": {"hops_in_a_repeat": 2, "repeat_A": {"[1-10]": 1.26, "[33-2]": 4.19}, "highest_hop": 3, "migration_barrier_eV": {"r²SCAN": 1.42, "PBEsol": 1.49, "RPBE": 1.21}}}], "result": {"in the perfect crystal": {"carried_in_r²SCAN_by": "C as an interstitial", "activation_energy_eV": {"r²SCAN": 1.16, "PBEsol": 1.2, "RPBE": 1.06}}, "along [1-10]": {"carried_in_r²SCAN_by": "C as an interstitial", "activation_energy_eV": {"r²SCAN": 1.34, "PBEsol": 1.43, "RPBE": 1.11}}, "along [33-2]": {"carried_in_r²SCAN_by": "C as an interstitial", "activation_energy_eV": {"r²SCAN": 1.42, "PBEsol": 1.49, "RPBE": 1.21}}, "segregation_energy_eV_negative_if_bound": {"r²SCAN": -0.75, "PBEsol": -0.79, "RPBE": -0.54}, "easiest_top_over_the_lowest_state_in_the_perfect_crystal_eV": {"r²SCAN": 0.58, "PBEsol": 0.64, "RPBE": 0.57}, "easiest_direction_less_the_perfect_crystal_eV": {"r²SCAN": 0.18, "PBEsol": 0.23, "RPBE": 0.05}, "agreement": "In r²SCAN and PBEsol the activation energy is higher along the boundary. In RPBE the difference is within 0.05 eV of zero. They span 0.18 eV, or 78% of the largest.", "with_the_segregation_energy_counted": {"about": "That difference plus the segregation energy is the change in the activation energy of the flux of C, while it's dilute and in equilibrium with the perfect crystal. A strongly bound one soon fills its sites, and then gains less.", "easiest_direction_less_the_perfect_crystal_eV": {"r²SCAN": -0.58, "PBEsol": -0.56, "RPBE": -0.49}, "agreement": "The methods agree on the sign. In r²SCAN, PBEsol and RPBE that flux has a lower activation energy along the boundary. They span 0.09 eV, or 16% of the largest."}, "log10_rates": {"about": "The common logarithm of (kT/h) exp(−E/kT), per second, with that activation energy as E. The prefactor is assumed, and entropies and correlation are left out, so it may be off by a few powers of ten.", "at_100_C": {"easiest direction": {"r²SCAN": -5.2, "PBEsol": -6.4, "RPBE": -2.1, "spread": 4.3}, "perfect crystal": {"r²SCAN": -2.8, "PBEsol": -3.3, "RPBE": -1.4, "spread": 1.9}}, "at_400_C": {"easiest direction": {"r²SCAN": 3.1, "PBEsol": 2.4, "RPBE": 4.8, "spread": 2.4}, "perfect crystal": {"r²SCAN": 4.5, "PBEsol": 4.2, "RPBE": 5.2, "spread": 1.0}}}}, "structures": {"of": "C as an interstitial, at the boundary, relaxed in r²SCAN", "cell_A": [[5.0567, -8.3857, 0.0], [5.0567, 8.3857, 0.0], [0.0, 0.0, 24.0057]], "boundary_at_z_A": 12.0, "symbols": "Cu Cu Cu Cu Cu Cu Cu Cu Cu Cu Cu Cu Cu Cu Cu Cu Cu Cu Cu Cu Cu Cu Cu Cu Cu Cu Cu Cu Cu Cu Cu Cu Cu Cu Cu Cu Cu Cu Cu Cu Cu Cu Cu Cu Cu Cu Cu Cu Cu Cu Cu Cu Cu Cu Cu Cu Cu Cu Cu Cu Cu Cu Cu Cu Cu Cu Cu Cu Cu Cu Cu Cu Cu Cu Cu Cu Cu Cu Cu Cu Cu Cu Cu Cu Cu Cu Cu Cu Cu Cu Cu Cu Cu Cu Cu Cu Cu Cu Cu Cu Cu Cu Cu Cu Cu Cu Cu Cu Cu Cu Cu Cu Cu Cu Cu Cu Cu Cu Cu Cu Cu Cu Cu Cu Cu Cu Cu Cu Cu Cu Cu Cu Cu Cu Cu Cu Cu Cu Cu Cu Cu Cu Cu Cu Cu Cu Cu Cu Cu Cu Cu Cu Cu Cu Cu Cu Cu Cu Cu Cu Cu Cu Cu Cu Cu Cu Cu Cu Cu Cu Cu Cu Cu Cu Cu Cu C", "lowest_form_A": [[3.16, 2.12, 0.0], [1.9, 0.2, 1.2], [1.9, 0.2, 22.81], [5.69, 2.12, 0.0], [4.42, 0.2, 1.2], [4.42, 0.2, 22.81], [6.95, 6.31, 0.0], [5.69, 4.39, 1.2], [5.69, 4.39, 22.81], [6.95, -2.08, 0.0], [5.69, -4.0, 1.2], [5.69, -4.0, 22.81], [8.22, 2.12, 0.0], [6.95, 0.2, 1.2], [6.95, 0.2, 22.81], [9.48, 6.31, 0.0], [8.22, 4.39, 1.2], [8.22, 4.39, 22.81], [9.48, -2.08, 0.0], [8.22, -4.0, 1.2], [8.22, -4.0, 22.81], [10.75, 2.12, 0.0], [9.48, 0.2, 1.2], [9.48, 0.2, 22.81], [1.9, 2.47, 2.2], [0.63, 0.57, 3.32], [3.17, 2.85, 4.37], [1.9, 0.95, 5.46], [1.91, 3.24, 6.52], [0.64, 1.34, 7.62], [3.18, 3.61, 8.66], [1.91, 1.71, 9.78], [1.87, 3.97, 10.78], [0.64, 2.06, 12.0], [1.88, 3.97, 13.23], [1.92, 1.71, 14.23], [3.18, 3.61, 15.35], [0.65, 1.34, 16.39], [1.91, 3.24, 17.48], [1.91, 0.95, 18.54], [3.17, 2.85, 19.64], [0.64, 0.57, 20.68], [1.9, 2.47, 21.8], [4.43, 2.47, 2.2], [3.16, 0.57, 3.32], [5.7, 2.85, 4.37], [4.44, 0.95, 5.46], [4.44, 3.24, 6.52], [3.18, 1.34, 7.61], [5.71, 3.62, 8.66], [4.45, 1.71, 9.78], [4.48, 3.96, 10.78], [3.18, 2.01, 12.0], [4.49, 3.97, 13.22], [4.45, 1.71, 14.22], [5.72, 3.62, 15.34], [3.18, 1.34, 16.4], [4.44, 3.24, 17.48], [4.44, 0.95, 18.54], [5.7, 2.85, 19.64], [3.16, 0.57, 20.68], [4.43, 2.47, 21.8], [5.69, 6.66, 2.2], [4.43, 4.76, 3.32], [6.96, 7.04, 4.37], [5.7, 5.15, 5.47], [5.7, 7.43, 6.52], [4.44, 5.53, 7.63], [6.97, 7.82, 8.66], [5.73, 5.92, 9.77], [5.72, 8.19, 10.8], [4.49, 6.34, 12.0], [5.72, 8.19, 13.2], [5.73, 5.92, 14.23], [6.98, 7.82, 15.35], [4.44, 5.53, 16.38], [5.7, 7.43, 17.48], [5.7, 5.15, 18.54], [6.96, 7.05, 19.64], [4.43, 4.76, 20.68], [5.69, 6.66, 21.8], [5.69, -1.72, 2.2], [4.43, -3.62, 3.32], [6.96, -1.34, 4.37], [5.7, -3.24, 5.47], [5.7, -0.95, 6.52], [4.44, -2.85, 7.61], [6.97, -0.57, 8.68], [5.68, -2.46, 9.78], [5.7, -0.19, 10.8], [4.44, -2.11, 12.0], [5.7, -0.19, 13.2], [5.69, -2.46, 14.23], [6.97, -0.57, 15.33], [4.44, -2.85, 16.39], [5.71, -0.95, 17.48], [5.7, -3.24, 18.54], [6.96, -1.34, 19.64], [4.43, -3.62, 20.68], [5.69, -1.72, 21.8], [6.96, 2.47, 2.2], [5.7, 0.57, 3.32], [8.22, 2.85, 4.37], [6.96, 0.95, 5.47], [6.96, 3.24, 6.52], [5.71, 1.34, 7.62], [8.23, 3.63, 8.66], [6.97, 1.73, 9.79], [6.98, 3.99, 10.8], [5.73, 2.06, 12.0], [6.99, 3.99, 13.2], [6.97, 1.73, 14.21], [8.24, 3.63, 15.34], [5.71, 1.34, 16.39], [6.97, 3.24, 17.49], [6.97, 0.95, 18.54], [8.22, 2.85, 19.64], [5.7, 0.57, 20.68], [6.95, 2.47, 21.81], [8.22, 6.66, 2.2], [6.96, 4.76, 3.32], [9.49, 7.04, 4.37], [8.23, 5.14, 5.46], [8.23, 7.43, 6.52], [6.97, 5.53, 7.61], [9.5, 7.81, 8.66], [8.23, 5.91, 9.79], [8.24, 8.18, 10.8], [6.99, 6.27, 12.0], [8.24, 8.18, 13.21], [8.24, 5.92, 14.22], [9.5, 7.82, 15.35], [6.97, 5.53, 16.39], [8.23, 7.43, 17.49], [8.23, 5.14, 18.54], [9.49, 7.04, 19.64], [6.96, 4.76, 20.68], [8.22, 6.66, 21.8], [8.22, -1.72, 2.2], [6.96, -3.62, 3.32], [9.49, -1.34, 4.37], [8.23, -3.24, 5.47], [8.23, -0.95, 6.53], [6.97, -2.85, 7.63], [9.5, -0.57, 8.68], [8.24, -2.47, 9.8], [8.24, -0.16, 10.8], [6.93, -2.04, 12.01], [8.24, -0.16, 13.2], [8.24, -2.47, 14.21], [9.5, -0.57, 15.33], [6.97, -2.85, 16.38], [8.23, -0.95, 17.48], [8.23, -3.24, 18.54], [9.49, -1.34, 19.64], [6.96, -3.62, 20.68], [8.22, -1.72, 21.8], [9.48, 2.47, 2.2], [8.22, 0.57, 3.32], [10.75, 2.85, 4.37], [9.49, 0.95, 5.47], [9.49, 3.24, 6.52], [8.23, 1.34, 7.63], [10.75, 3.62, 8.67], [9.5, 1.73, 9.79], [9.48, 4.0, 10.8], [8.24, 2.09, 12.0], [9.49, 4.0, 13.2], [9.51, 1.73, 14.21], [10.76, 3.62, 15.34], [8.24, 1.34, 16.38], [9.5, 3.24, 17.49], [9.49, 0.95, 18.54], [10.75, 2.85, 19.64], [8.22, 0.57, 20.68], [9.48, 2.47, 21.81], [3.18, 4.86, 12.0]], "top_of_the_easiest_route_A": [[3.16, 2.12, 0.0], [1.9, 0.2, 1.2], [1.9, 0.2, 22.81], [5.69, 2.12, 0.0], [4.42, 0.2, 1.2], [4.42, 0.2, 22.81], [6.95, 6.31, 0.0], [5.69, 4.39, 1.2], [5.69, 4.39, 22.81], [6.95, -2.08, 0.0], [5.69, -4.0, 1.2], [5.69, -4.0, 22.81], [8.22, 2.12, 0.0], [6.95, 0.2, 1.2], [6.95, 0.2, 22.81], [9.48, 6.31, 0.0], [8.22, 4.39, 1.2], [8.22, 4.39, 22.81], [9.48, -2.08, 0.0], [8.22, -4.0, 1.2], [8.22, -4.0, 22.81], [10.75, 2.12, 0.0], [9.48, 0.2, 1.2], [9.48, 0.2, 22.81], [1.9, 2.48, 2.2], [0.64, 0.58, 3.32], [3.17, 2.87, 4.36], [1.91, 0.98, 5.46], [1.91, 3.27, 6.5], [0.65, 1.38, 7.6], [3.16, 3.67, 8.62], [1.89, 1.73, 9.77], [1.91, 4.0, 10.8], [0.59, 2.08, 12.01], [1.88, 3.95, 13.21], [1.9, 1.68, 14.28], [3.19, 3.6, 15.32], [0.64, 1.3, 16.41], [1.92, 3.22, 17.48], [1.91, 0.93, 18.55], [3.17, 2.84, 19.64], [0.64, 0.56, 20.69], [1.9, 2.47, 21.81], [4.43, 2.48, 2.2], [3.16, 0.58, 3.32], [5.7, 2.87, 4.36], [4.43, 0.98, 5.46], [4.44, 3.28, 6.5], [3.19, 1.38, 7.62], [5.73, 3.66, 8.62], [4.44, 1.78, 9.87], [4.44, 4.33, 10.62], [2.94, 1.83, 12.09], [4.44, 3.96, 13.1], [4.45, 1.66, 14.22], [5.7, 3.6, 15.31], [3.18, 1.31, 16.4], [4.44, 3.22, 17.48], [4.44, 0.94, 18.55], [5.7, 2.84, 19.64], [3.16, 0.56, 20.68], [4.43, 2.47, 21.8], [5.69, 6.67, 2.2], [4.43, 4.78, 3.32], [6.96, 7.07, 4.36], [5.7, 5.18, 5.46], [5.7, 7.46, 6.52], [4.44, 5.58, 7.62], [6.99, 7.87, 8.64], [5.77, 6.04, 9.73], [5.71, 8.24, 10.81], [4.45, 6.36, 11.99], [5.74, 8.19, 13.2], [5.7, 5.88, 14.19], [6.97, 7.77, 15.36], [4.44, 5.51, 16.38], [5.7, 7.4, 17.49], [5.7, 5.13, 18.54], [6.96, 7.03, 19.64], [4.43, 4.75, 20.68], [5.69, 6.66, 21.81], [5.69, -1.72, 2.2], [4.43, -3.61, 3.31], [6.96, -1.32, 4.36], [5.7, -3.22, 5.45], [5.7, -0.92, 6.5], [4.44, -2.82, 7.6], [6.95, -0.52, 8.64], [5.69, -2.48, 9.77], [5.71, -0.27, 10.8], [4.45, -2.17, 12.01], [5.72, -0.32, 13.24], [5.71, -2.54, 14.24], [6.98, -0.61, 15.36], [4.44, -2.88, 16.4], [5.71, -0.98, 17.5], [5.7, -3.26, 18.55], [6.96, -1.36, 19.64], [4.43, -3.63, 20.68], [5.69, -1.73, 21.81], [6.96, 2.48, 2.2], [5.69, 0.58, 3.32], [8.22, 2.87, 4.36], [6.96, 0.98, 5.46], [6.97, 3.27, 6.5], [5.68, 1.38, 7.62], [8.24, 3.65, 8.65], [6.99, 1.73, 9.76], [6.98, 3.99, 10.79], [5.96, 1.82, 12.09], [7.01, 3.95, 13.21], [7.0, 1.67, 14.28], [8.24, 3.59, 15.36], [5.7, 1.31, 16.4], [6.96, 3.22, 17.48], [6.96, 0.94, 18.55], [8.22, 2.84, 19.64], [5.69, 0.56, 20.68], [6.95, 2.47, 21.81], [8.22, 6.67, 2.2], [6.96, 4.78, 3.32], [9.49, 7.06, 4.36], [8.23, 5.17, 5.45], [8.24, 7.47, 6.5], [6.98, 5.57, 7.59], [9.5, 7.85, 8.66], [8.25, 5.9, 9.77], [8.22, 8.12, 10.8], [6.97, 6.23, 12.0], [8.24, 8.07, 13.24], [8.23, 5.85, 14.24], [9.5, 7.77, 15.36], [6.96, 5.5, 16.39], [8.23, 7.41, 17.5], [8.23, 5.13, 18.55], [9.49, 7.03, 19.64], [6.96, 4.75, 20.68], [8.22, 6.66, 21.81], [8.22, -1.72, 2.2], [6.96, -3.61, 3.32], [9.49, -1.32, 4.36], [8.23, -3.21, 5.46], [8.23, -0.92, 6.51], [6.95, -2.82, 7.59], [9.5, -0.5, 8.65], [8.17, -2.34, 9.73], [8.22, -0.15, 10.81], [6.99, -2.15, 12.0], [8.23, -0.2, 13.2], [8.24, -2.51, 14.2], [9.5, -0.6, 15.33], [6.98, -2.88, 16.39], [8.24, -0.98, 17.49], [8.23, -3.26, 18.54], [9.49, -1.36, 19.65], [6.96, -3.63, 20.68], [8.22, -1.73, 21.81], [9.48, 2.48, 2.19], [8.22, 0.58, 3.32], [10.75, 2.87, 4.36], [9.49, 0.98, 5.46], [9.49, 3.27, 6.5], [8.23, 1.38, 7.6], [10.76, 3.65, 8.65], [9.5, 1.75, 9.77], [9.5, 4.0, 10.8], [8.31, 2.08, 12.01], [9.5, 3.97, 13.22], [9.51, 1.7, 14.24], [10.76, 3.59, 15.36], [8.24, 1.31, 16.42], [9.5, 3.22, 17.5], [9.49, 0.93, 18.56], [10.76, 2.84, 19.64], [8.22, 0.56, 20.69], [9.48, 2.47, 21.81], [4.46, 2.76, 11.57]]}, "run_times": ["search for forms and paths on the learned potential PET-MAD, 14 runs (108 to 177 atoms): 1 to 1,303 s each on 8 vCPUs (AMD EPYC, AMD EPYC 9755, Intel Xeon).", "search for forms and paths on the learned potential PET-MAD, 2 runs (176 to 177 atoms): 26 to 1,659 s each on 16 vCPUs (AMD EPYC, AMD EPYC 9755).", "r²SCAN relaxations of forms, paths and saddles in the DFT code, 12 runs (176 to 177 atoms): 85 to 3,153 s each on 16 vCPUs (AMD EPYC, Intel Xeon).", "force constants on the learned potential PET-MAD, from which DFT's optimiser starts (176 atoms): 54 s on 8 vCPUs (AMD EPYC 9755).", "r²SCAN relaxations of forms, paths and saddles in the DFT code (176 atoms): 11 s on one H100.", "r²SCAN single point, with a search for lower electronic states, in the DFT code, 10 runs (108 to 177 atoms): 36 to 68 s each on one H100.", "PBEsol stresses of the perfect crystal, for its lattice, in the DFT code (1 atoms): 4 s on 16 vCPUs (AMD EPYC).", "PBEsol single point, with a search for lower electronic states, in the DFT code, 3 runs (176 to 177 atoms): 26 to 29 s each on one H100.", "RPBE stresses of the perfect crystal, for its lattice, in the DFT code (1 atoms): 5 s on 16 vCPUs (AMD EPYC).", "RPBE single point, with a search for lower electronic states, in the DFT code, 2 runs (176 atoms): 28 to 33 s each on one H100.", "PBEsol single point, with a search for lower electronic states, in the DFT code, 3 runs (176 to 177 atoms): 529 to 1,418 s each on 16 vCPUs (Intel Xeon).", "RPBE single point, with a search for lower electronic states, in the DFT code, 4 runs (176 to 177 atoms): 583 to 917 s each on 16 vCPUs (AMD EPYC).", "r²SCAN single point, with a search for lower electronic states, in the DFT code, 2 runs (108 to 176 atoms): 371 to 789 s each on 16 vCPUs (AMD EPYC).", "r²SCAN relaxations of forms, paths and saddles in the DFT code, 3 runs (108 to 109 atoms): 204 to 756 s each on 8 vCPUs (AMD EPYC, Intel Xeon).", "PBEsol single point, with a search for lower electronic states, in the DFT code, 4 runs (108 to 109 atoms): 364 to 705 s each on 8 vCPUs (AMD EPYC, AMD EPYC 9755, Intel Xeon).", "RPBE single point, with a search for lower electronic states, in the DFT code, 4 runs (108 to 109 atoms): 389 to 786 s each on 8 vCPUs (AMD EPYC, AMD EPYC 9755)."]}